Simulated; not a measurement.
{"formula": "Y2AgSn3", "space_group": "Fmmm", "property": "orbital make-up of the electronic states", "method": {"name": "r²SCAN, with Löwdin's projections of the states", "program": "our DFT code", "known_error": "In our tests on 61 crystals, our DFT code and VASP agreed within 0.05 eV on a centre and 1 point on a share nine times in ten, but another choice of orbitals often changes a share by 10 to 60% of itself, and typically moves a centre by 0.1 eV, or by 0.3 for an early metal's d and 0.7 for a metal's p."}, "notes": ["Our DFT code projects the states on free atoms' orbitals, made orthogonal by Löwdin's method, and our own script averages over energy, so counts and shares are approximate.", "A shell's centre is the mean energy of the middle 80% of its filled states, over all its element's atoms, and its marks are the means around their 10% and 90% points. Its count includes its share of the bonds, so a formally empty shell has one too.", "Energies are from the Fermi level, and states are counted down to −12 eV, or −17 for Y 4d, Sn 5s and Sn 5p. A shell may have gaps between its marks, so its centre is a mean and needn't be a level. Weight in a distant band can pull a mark far out, and the centre too.", "Densities of states are of both spins, and are converged to about 5%, except beside narrow peaks and in dips. Those at the Fermi level are averaged over about 0.1 eV, so beside a steep edge they take in its tail.", "The rest of the states lies in shells that aren't named, such as most elements' outer s, or in no orbital, as between the atoms. Most metals' empty p shells aren't projected on, so their neighbours' counts and shares take in part of that weight.", "The d shell of Y is wide enough to take in part of the neighbours' states, so its weight in the filled states and at the Fermi level can be too high.", "These states are calculated without spin–orbit coupling, which would split Sn 5p."], "caution": "The crystal's structure or ground state is in some doubt; see the notes after the results.", "values": {"filled_shells": {"Y 4d": {"electrons_per_atom": 2.2, "centre_eV": -2.35, "lower_mark_eV": -7.1, "upper_mark_eV": -0.4}, "Ag 4d": {"electrons_per_atom": 9.8, "centre_eV": -5.46, "lower_mark_eV": -6.1, "upper_mark_eV": -4.6}, "Sn 5s": {"electrons_per_atom": 1.4, "centre_eV": -7.89, "lower_mark_eV": -10.0, "upper_mark_eV": -3.0}, "Sn 5p": {"electrons_per_atom": 2.9, "centre_eV": -3.16, "lower_mark_eV": -6.8, "upper_mark_eV": -0.8}}, "states_at_the_fermi_level_per_eV_per_atom": 0.37, "mean_states_per_eV_per_atom_in_ranges_from_the_fermi_level": {"−1.5 to 0 eV": 0.49, "−0.3 to 0 eV": 0.39, "0 to 0.3 eV": 0.39, "0 to 1.5 eV": 0.65}, "shares_at_the_fermi_level_percent": {"Y 4d": 48, "Sn 5p": 34, "Sn 5s": 8, "Ag 4d": 2, "the rest": 8}, "states_at_the_fermi_level_per_eV_per_atom_of_its_element": {"Y 4d": 0.54, "Ag 4d": 0.04, "Sn 5s": 0.06, "Sn 5p": 0.25}}, "structure": {"cell": {"a": 10.166, "b": 7.085, "c": 16.566}, "sites": [["Y", "8f", 0.25, 0.25, 0.25], ["Y", "8h", 0, 0.2424, 0], ["Ag", "8i", 0, 0, 0.3326], ["Sn", "8i", 0, 0, 0.1674], ["Sn", "16n", 0.2632, 0, 0.0862]], "relaxed_in": "r²SCAN", "starting_structure": "a guess, made by putting other elements into a known structure and scaling its cell"}, "ground_state": {"method": "r²SCAN", "program": "our DFT code", "energy_above_hull_meV_per_atom": 185, "magnetic_order": "none"}, "notes_on_the_results": {"notes": ["Within 1.5 eV of the Fermi level the density of states, per eV and atom and averaged over about 0.1 eV, is highest (1.05) at +1.20 eV. Within 1.5 eV of the Fermi level it is lowest (0.35) at the lower end of that range.", "The remaining notes are on the crystal's structure and ground state.", "The crystal's relaxation moved far from the starting structure."]}, "run_times": {"this_property": ["Our DFT code, r²SCAN single point with density of states (12 atoms, 7×7×7 k-mesh, 12×12×12 k-mesh for the density of states): 44 s on 16 vCPUs (AMD EPYC)."]}}